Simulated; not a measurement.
{"property": "local vibrational modes of a defect", "host": "β-Si₃N₄", "formula": "Si3N4", "defect": "N on a site of Si", "symbol": "N_Si", "charge": "-3", "space_group_of_the_host": "P6_3/m", "series": ["Local modes of an atom on a site of Si in β-Si₃N₄", "Local modes of N_Si in β-Si₃N₄, by charge", "Local modes of N_Si(-3) across hosts"], "method": "Every value is calculated by DFT, and not measured, in the plane-wave PAW program VASP 6.6.1, and is in the meta-GGA r²SCAN unless it's under another method's name. The cell has 84 sites, on the lattice of r²SCAN in our DFT code, with one mean-value k-point, a cutoff of 500 eV and the PAW files N_GW_new and Si. Its charge has a uniform background, and its forces no correction for that. Each run began with a rough one in PBEsol, from neutral atoms, whose mismatch in charge can set off a BRMIX warning there. The form and spin that it starts from were the lowest at this charge in HSE06, in a search of many sites, shapes and spins in our DFT code, in which this charge is stable for some Fermi levels. That leaves out states whose carrier spreads into the host's bands. Such a search misses a lower form in about 4% of cases. r²SCAN relaxed that start, and moved the light atom (N#1) by ±0.02 Å along three axes. The other force constants began as the perfect supercell's in r²SCAN, with guessed springs for new bonds. Those that a local mode needs were then calculated, by further moves along it, until at least 95% of it lay along calculated moves. That analysis is by our own code. To compare methods, the screened hybrid HSE06 and the GGAs PBEsol and RPBE were each set to relax the defect in that cell, and to move it there along the highest of those modes, up to three (only the highest of a degenerate set), allowing for a small change in their shape. All keep that one lattice. Each method's own would change its values. There is no dispersion term, spin–orbit coupling, temperature or zero-point expansion of the lattice.", "lab_check": "For modes of heavier atoms, r²SCAN passed a check against 45 measured lines in semiconductors, with none in an oxide. It found no mode for one. Its harmonic values of the rest were 2.0% off on average and 9% at worst, and its changes between defects in one host were 8% off, with the right sign in 269 of the 270 that were over 3%. HSE06 was about 2% off, and PBEsol and RPBE 3 to 4% too low. Over both H and heavier atoms, 45 isotope shifts were 4.6% off. Most of the measured lines were read in abstracts, reviews and tables, and no mode in a gap of the host's bands was among them.", "known_error": "In 95 defects in oxides, nitrides and other crystals with wide gaps, a cell of about twice this size changed local modes by 0.5% on average and 2.6% at most, but for one that relaxed otherwise. A 2×2×2 k-mesh changed those of about 120 defects by 0.2% on average and 3% at most. Harder PAW files at 950 eV changed 115 defects' modes by 0.5% on average and 7% at most. Moving every atom changed three defects' by at most 0.2%. A mode near a band's edge can count as local in one cell and not in another, and one can be missed if it's weakly localised, above all in a gap, or if it lies mostly on a displaced neighbour. Under 1,000 cm⁻¹ HSE06's values, which come from its forces, are now and then rough. ", "definitions": "A local mode here lies outside the perfect crystal's phonon bands (over 1% above their top, or in a gap and 2.5% clear of them), and has at least 30% of its kinetic energy on the light atoms and their neighbours. The defect's other atoms may have modes of their own, which are given apart, and only where they were calculated and lie over 2% above the bands. The point group is that of the atoms within about 3 Å of the defect, to 0.05 Å. Modes that it makes degenerate are given as one, at their mean, since the cell's shape and its k-points can split them, and can lower the point group too. Wavenumbers are harmonic unless they're called anharmonic, and are for each element's commonest isotope. Whether a mode shows in infrared absorption or Raman scattering isn't calculated. A light atom's force constants and own wavenumbers are with every other atom held, along its three principal axes, and aren't lines of a spectrum. Its quartiles are those of the wavenumbers among which its kinetic energy along that axis is shared once all atoms move. Inside the host's bands these are rough, since they rest mostly on the perfect crystal's force constants, and are no sharp lines. A small v is a vacancy.", "notes": ["The partly guessed force constants suggest a further mode above the host's bands, on the defect's other atoms, and higher than the local modes. It wasn't calculated, and may be false."], "structure_in_r²SCAN": {"shape": "One N lies between the sites, with 2 N at 1.48 to 1.63 Å and 1 Si at 1.89 Å. A 4-fold site of Si is empty, 1.80 Å from the N.", "point_group": "C1", "atoms_Å": {"N#1": "0.000 0.000 0.000", "N#2": "1.208 0.543 -0.663", "N#3": "0.214 -1.393 0.815", "Si#4": "-0.599 -1.672 -0.652", "Si#5": "-0.601 -1.794 2.248"}, "largest_force_left_eV/Å": 0.007}, "electrons_in_r²SCAN": {"net_spin_μB": 0, "least_gap_within_one_spin_at_the_k_point_eV": 3.89, "energies_of_other_net_spins_above_it_unrelaxed_eV": {"2 μB": 3.39}}, "top_of_the_host's_phonon_bands_in_r²SCAN": "1121 cm⁻¹, from the force constants of a perfect cell of 168 sites. Those lack the long-range field of the longest longitudinal optical waves, which may lie higher, or in a gap. Without that field a gap among the optical bands can also close, and a mode in it then isn't listed.", "local_modes": [{"r²SCAN_wavenumber_cm⁻¹": 776, "degeneracy": 1, "lies": "in the gap between the host's phonon bands, from 735 to 854 cm⁻¹, but so near them that the longest longitudinal optical waves, which the cell lacks, may reach it", "shares_of_its_kinetic_energy": {"N#3": 0.29, "N#1": 0.21, "Si#5": 0.16, "N#2": 0.1, "Si#4": 0.05}, "moves_for_a_longest_of_1": {"N#1": "-0.82 0.18 -0.05", "N#2": "0.55 0.21 -0.15", "N#3": "0.98 -0.04 -0.18", "Si#4": "-0.15 -0.03 -0.24", "Si#5": "-0.31 -0.11 0.42"}, "changes_of_bonds_with_those_moves": {"N#1–N#2": 1.18, "N#1–N#3": 0.36}, "direction_of_N#1's_move": "87° from the c axis", "isotopes_in_r²SCAN": [{"change": "¹⁵N in place of ¹⁴N at N#1", "wavenumber_cm⁻¹": 770, "shift_cm⁻¹": -5.8}], "by_method_cm⁻¹": {"r²SCAN": 776, "HSE06": 788, "PBEsol": 774, "RPBE": 771, "r²SCAN on a shifted 2×2×2 k-mesh": 776}, "methods'_range_as_%_of_their_mean": 2.1}], "light_atoms_in_r²SCAN": [{"atom": "N#1", "neighbours_Å": {"N#2": 1.481, "N#3": 1.629, "Si#4": 1.892}, "principal_axes": [{"axis": "-0.98 -0.20 -0.01", "force_constant_eV/Å²": 21.8, "own_wavenumber_cm⁻¹": 651, "quartiles_cm⁻¹": [390, 710, 800]}, {"axis": "-0.18 0.85 0.50", "force_constant_eV/Å²": 17.0, "own_wavenumber_cm⁻¹": 575, "quartiles_cm⁻¹": [520, 580, 610]}, {"axis": "-0.09 0.49 -0.87", "force_constant_eV/Å²": 8.03, "own_wavenumber_cm⁻¹": 395, "quartiles_cm⁻¹": [260, 350, 450]}]}], "bonds_by_method_Å": {"N#1–N#2": {"r²SCAN": 1.481, "HSE06": 1.475, "PBEsol": 1.461, "RPBE": 1.478, "r²SCAN on a shifted 2×2×2 k-mesh": 1.481}}, "host_crystal": {"primitive_cell_Å": ["0.0000 0.0000 -2.9061", "3.8027 -6.5865 0.0000", "-7.6055 0.0000 0.0000"], "supercell_matrices": {"84 sites": [[2, 1, 0], [2, -1, -1], [-2, 0, -1]]}}, "run_times": ["r²SCAN relaxation, force constants and local modes, in VASP, in the small cell (84 atoms): 2,766 s on 16 vCPUs (AMD EPYC).", "HSE06 relaxation and displacements, in VASP, in the small cell (84 atoms): 987 s on 16 vCPUs (Intel Xeon).", "PBEsol relaxation and displacements, in VASP, in the small cell (84 atoms): 289 s on 16 vCPUs (Intel Xeon).", "RPBE relaxation and displacements, in VASP, in the small cell (84 atoms): 227 s on 16 vCPUs (Intel Xeon).", "r²SCAN relaxation and displacements, in VASP, in the small cell, on a 2×2×2 k-mesh (84 atoms): 738 s on 16 vCPUs (AMD EPYC).", "r²SCAN single point at another spin, in VASP, in the small cell (84 atoms): 73 s on 16 vCPUs (AMD EPYC)."]}